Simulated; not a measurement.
{"subject": "Diffusion of O along the Σ5 (210)[001] symmetric tilt boundary of Mo (bcc)", "series": ["Solutes and the host's own atoms diffusing along the Σ5 (210)[001] symmetric tilt boundary of Mo (bcc), in which the moving element changes", "Diffusion of O along grain boundaries of Mo (bcc), in which the boundary changes", "Diffusion of O along the Σ5 (210)[001] symmetric tilt boundary of metals, in which the host changes"], "method": "Plane-wave PAW r²SCAN, at a cutoff of 540 eV, with no spin–orbit coupling, zero-point energy, tunnelling or entropy. The periodic cell has 146 sites and one defect, 7.0 Å from its images. Its size is fixed, as are the atoms at its second boundary, 13.1 Å away. The perfect crystal's cell has 128 sites, and meshes that are about as dense. A learned potential proposed the defect's forms and the hops between them, some of several atoms at once, within about 4.5 Å of the boundary. An optimiser of ours then relaxed on r²SCAN's forces the forms that might be lowest, and the forms and saddles of the lowest routes, aiming at 0.03 eV/Å, on 4 k-points and with a Gaussian smearing of 0.25 eV. Those runs had no spin. Hops in which atoms pass from site to site in a ring round the cell were left out. Each relaxed hop was traced from end to end, in steps that move no atom by more than about 1 Å, so a short one may have no points but its ends and its top. No frequencies were calculated. Each energy is a single point on 24 k-points, with a search for lower electronic states, extrapolated from a smearing of 0.15 eV. There the program solves a few k-points and interpolates to the rest, and the search's trials take a coarser mesh. The other methods are such single points on r²SCAN's deciding structures, on 24 k-points, scaled to their own volume of Mo: PBEsol (510 eV, lengths × 0.9932) and RPBE (510 eV, lengths × 1.008). Lengths, charges and moments are r²SCAN's. A route is a chain of hops that carries O on without end, at least partly along the named direction, and its migration barrier is its highest point over that defect's lowest form. Each activation energy counts from the lowest state in its own cell, so where the boundary binds the mover it can have a higher one than the crystal and still carry more. An activation energy adds the cost of forming that defect from the lowest state of O in the same cell, with the host's atoms taken from or given to the perfect crystal. O was made to travel only as an interstitial.", "known_errors": "In random cases without a gap, a second search, twice as hard and on another potential, changed the easiest direction's value by 0.03 eV on average (2% of the mean value), and by over 0.1 eV in 4 of 32, and the other direction's by 0.02 eV on average (1% of the mean value), and by over 0.1 eV in 3 of 32. In tests, mostly of metals' grain boundaries, a new search in a cell of about twice the area changed the easiest direction's value by 0.15 eV on average (8% of the mean value), and by over 0.1 eV in 7 of 12, and the other direction's by 0.13 eV on average (6% of the mean value), and by over 0.1 eV in 3 of 11. One ordered boundary or interface at 0 K isn't a real one, which is more disordered and has many routes.", "lab_check": "This sort missed its lab check, of activation energies in metals. Differences between guests in one metal were off by 0.41 eV, or 148% of their measured size. Differences between metals' self-diffusion were off by 0.50 eV, or 54% of their measured size. Most guests' measurements are of the triple product, which includes segregation, and were compared with the route's top over the guest in the perfect crystal. The median of three of our higher-energy boundaries stood for a polycrystal. Each was taken in its easiest direction, though a real polycrystal needs the harder ones too.", "clean_boundary": {"method": "r²SCAN", "crystal": "bcc", "sigma": 5, "disorientation_deg": 36.87, "energy_J_m2": 2.16, "excess_volume_A": 0.24, "work_of_separation_J_m2": 4.6, "roomiest_hole_radius_A": 2.07, "roomiest_hole_radius_in_the_bulk_A": 1.76, "repeat_in_coincidence_cells": 4, "found_by": "A search of 8,089 trials on interatomic potentials, ranked by the learned PET-MAD, varied the grains' slide, the boundary's number of atoms and its repeat, at the crystal's composition. r²SCAN relaxed the lowest candidates, and this is the lowest of those that ended soundly, or the simplest that ties with it. Another form lies within 3% of its energy."}, "doubts": ["Some of these results are doubtful; see the notes after them."], "in_the_perfect_crystal": [{"defect": "O on a site", "searched": {"PET-MAD": {"starts": 5, "forms": 1}, "r²SCAN": {"forms": 1}}, "forms": [{"form": "A", "O": {"neighbours_A": {"Mo": [2.03, 2.18, 2.19, 2.19, 2.19]}, "next_atom_beyond_those_A": 3.43, "Voronoi_volume_A3": 13.4, "from_the_nearest_Mo_site_A": 1.3, "Bader_charge_e": -1.2}, "over_the_lowest_form_eV": {"r²SCAN": 0.0}}], "lowest_form_over_the_lowest_state_of_O_here_eV": {"r²SCAN": 0.33, "PBEsol": 0.28, "RPBE": 0.25}}, {"defect": "O as an interstitial", "searched": {"PET-MAD": {"starts": 22, "forms": 2, "paths": 24}, "r²SCAN": {"forms": 1, "paths": 1, "further_tops_looked_at": 3}}, "forms": [{"form": "A", "O": {"neighbours_A": {"Mo": [1.93, 1.93, 2.19, 2.22, 2.27, 2.31]}, "next_atom_beyond_those_A": 3.49, "Voronoi_volume_A3": 9.8, "Bader_charge_e": -1.29}, "over_the_lowest_form_eV": {"r²SCAN": 0.02}}], "lowest_form_over_the_lowest_state_of_O_here_eV": {"r²SCAN": 0.0, "PBEsol": 0.0, "RPBE": 0.0}, "main_hops": [{"hop": 1, "between_forms": ["A", "A"], "atoms_that_move_A": [["O", 1.63]], "O_at_the_top": {"neighbours_A": {"Mo": [1.95, 1.96, 1.97, 1.97]}, "next_atom_beyond_those_A": 2.86, "Voronoi_volume_A3": 10.2, "Bader_charge_e": -1.24}, "top_over_its_two_ends_eV": {"r²SCAN": [-0.02, -0.02]}, "top_over_the_lowest_form_eV": {"r²SCAN": 0.0}}], "lowest_route_in_any_direction": {"hops_in_a_repeat": 2, "repeat_A": 3.15, "highest_hop": 1, "migration_barrier_eV": {"r²SCAN": 0.02, "PBEsol": 0.07, "RPBE": 0.1}}}], "at_the_boundary": [{"defect": "O on a site", "searched": {"PET-MAD": {"starts": 43, "forms": 27}, "r²SCAN": {"forms": 2}}, "forms": [{"form": "A", "O": {"height_A": 0.08, "neighbours_A": {"Mo": [2.16, 2.19, 2.19, 2.22, 2.32, 2.56]}, "next_atom_beyond_those_A": 3.12, "Voronoi_volume_A3": 12.1, "from_the_nearest_Mo_site_A": 1.15, "Bader_charge_e": -1.24}, "host_atoms_well_off_their_sites": 1, "over_the_lowest_form_eV": {"r²SCAN": 0.0}}, {"form": "B", "O": {"height_A": 0.16, "neighbours_A": {"Mo": [2.14, 2.17, 2.18, 2.22, 2.26]}, "next_atom_beyond_those_A": 2.7, "Voronoi_volume_A3": 12.1, "from_the_nearest_Mo_site_A": 0.98, "Bader_charge_e": -1.24}, "over_the_lowest_form_eV": {"r²SCAN": 0.08}}], "lowest_form_over_the_lowest_state_of_O_here_eV": {"r²SCAN": 0.43, "PBEsol": 0.46, "RPBE": 0.42}}, {"defect": "O as an interstitial", "searched": {"PET-MAD": {"starts": 224, "forms": 87, "paths": 949}, "r²SCAN": {"forms": 16, "paths": 18, "further_tops_looked_at": 16}}, "forms": [{"form": "A", "O": {"height_A": 0.96, "neighbours_A": {"Mo": [2.02, 2.07, 2.08, 2.14, 2.15]}, "next_atom_beyond_those_A": 3.22, "Voronoi_volume_A3": 11.7, "Bader_charge_e": -1.25}, "over_the_lowest_form_eV": {"r²SCAN": 0.0}}, {"form": "B", "O": {"height_A": 0.96, "neighbours_A": {"Mo": [2.02, 2.07, 2.08, 2.14, 2.14]}, "next_atom_beyond_those_A": 3.23, "Voronoi_volume_A3": 11.7, "Bader_charge_e": -1.25}, "over_the_lowest_form_eV": {"r²SCAN": 0.03}}, {"form": "C", "O": {"height_A": 0.97, "neighbours_A": {"Mo": [2.03, 2.07, 2.08, 2.13, 2.14]}, "next_atom_beyond_those_A": 3.23, "Voronoi_volume_A3": 11.7, "Bader_charge_e": -1.25}, "host_atoms_well_off_their_sites": 4, "over_the_lowest_form_eV": {"r²SCAN": 0.05}}, {"form": "D", "O": {"height_A": 0.97, "neighbours_A": {"Mo": [2.03, 2.07, 2.08, 2.13, 2.14]}, "next_atom_beyond_those_A": 3.24, "Voronoi_volume_A3": 11.7, "Bader_charge_e": -1.25}, "host_atoms_well_off_their_sites": 5, "over_the_lowest_form_eV": {"r²SCAN": 0.05}}, {"form": "E", "O": {"height_A": 0.54, "neighbours_A": {"Mo": [2.05, 2.08, 2.1, 2.16, 2.28]}, "next_atom_beyond_those_A": 3.07, "Voronoi_volume_A3": 11.7, "Bader_charge_e": -1.26}, "host_atoms_well_off_their_sites": 2, "over_the_lowest_form_eV": {"r²SCAN": 0.12}}, {"form": "F", "O": {"height_A": 0.54, "neighbours_A": {"Mo": [2.05, 2.09, 2.09, 2.16, 2.28]}, "next_atom_beyond_those_A": 3.13, "Voronoi_volume_A3": 11.7, "Bader_charge_e": -1.26}, "host_atoms_well_off_their_sites": 5, "over_the_lowest_form_eV": {"r²SCAN": 0.14}}, {"form": "G", "O": {"height_A": 0.64, "neighbours_A": {"Mo": [2.14, 2.14, 2.16, 2.16, 2.18, 2.29]}, "next_atom_beyond_those_A": 3.2, "Voronoi_volume_A3": 10.7, "Bader_charge_e": -1.28}, "over_the_lowest_form_eV": {"r²SCAN": 0.17}}, {"form": "H", "O": {"height_A": 0.64, "neighbours_A": {"Mo": [2.14, 2.14, 2.16, 2.16, 2.17, 2.29]}, "next_atom_beyond_those_A": 3.2, "Voronoi_volume_A3": 10.7, "Bader_charge_e": -1.28}, "host_atoms_well_off_their_sites": 5, "over_the_lowest_form_eV": {"r²SCAN": 0.23}}, {"form": "I", "O": {"height_A": 0.44, "neighbours_A": {"Mo": [2.04, 2.05, 2.07, 2.08]}, "next_atom_beyond_those_A": 2.88, "Voronoi_volume_A3": 12.0, "Bader_charge_e": -1.23}, "over_the_lowest_form_eV": {"r²SCAN": 0.56}}, {"form": "J", "O": {"height_A": 1.36, "neighbours_A": {"Mo": [2.12, 2.18, 2.18, 2.22, 2.23, 2.37, 2.39]}, "next_atom_beyond_those_A": 3.02, "Voronoi_volume_A3": 10.2, "Bader_charge_e": -1.25}, "host_atoms_well_off_their_sites": 5, "over_the_lowest_form_eV": {"r²SCAN": 0.82}}, {"form": "K", "O": {"height_A": 0.77, "neighbours_A": {"Mo": [2.11, 2.12, 2.13, 2.18, 2.19, 2.31]}, "next_atom_beyond_those_A": 2.85, "Voronoi_volume_A3": 10.2, "Bader_charge_e": -1.26}, "host_atoms_well_off_their_sites": 5, "over_the_lowest_form_eV": {"r²SCAN": 0.85}}, {"form": "L", "O": {"height_A": 1.1, "neighbours_A": {"Mo": [1.95, 1.96, 2.09, 2.15, 2.2]}, "next_atom_beyond_those_A": 3.26, "Voronoi_volume_A3": 10.8, "Bader_charge_e": -1.26}, "host_atoms_well_off_their_sites": 5, "over_the_lowest_form_eV": {"r²SCAN": 0.96}}], "lowest_form_over_the_lowest_state_of_O_here_eV": {"r²SCAN": 0.0, "PBEsol": 0.0, "RPBE": 0.0}, "main_hops": [{"hop": 1, "between_forms": ["E", "B"], "atoms_that_move_A": [["O", 1.88]], "O_at_the_top": {"height_A": 0.5, "neighbours_A": {"Mo": [1.96, 1.98, 2.15, 2.15]}, "next_atom_beyond_those_A": 2.63, "Voronoi_volume_A3": 12.0, "Bader_charge_e": -1.24}, "top_over_its_two_ends_eV": {"r²SCAN": [0.44, 0.53]}, "top_over_the_lowest_form_eV": {"r²SCAN": 0.56}}, {"hop": 2, "between_forms": ["C", "F"], "atoms_that_move_A": [["O", 1.9]], "O_at_the_top": {"height_A": 0.52, "neighbours_A": {"Mo": [1.96, 1.98, 2.14, 2.14]}, "next_atom_beyond_those_A": 2.65, "Voronoi_volume_A3": 12.0, "Bader_charge_e": -1.24}, "top_over_its_two_ends_eV": {"r²SCAN": [0.53, 0.44]}, "top_over_the_lowest_form_eV": {"r²SCAN": 0.58}}, {"hop": 3, "between_forms": ["A", "G"], "atoms_that_move_A": [["O", 1.83]], "O_at_the_top": {"height_A": 0.02, "neighbours_A": {"Mo": [2.01, 2.02, 2.12, 2.17]}, "next_atom_beyond_those_A": 2.76, "Voronoi_volume_A3": 11.8, "Bader_charge_e": -1.24}, "top_over_its_two_ends_eV": {"r²SCAN": [0.73, 0.55]}, "top_over_the_lowest_form_eV": {"r²SCAN": 0.73}}, {"hop": 4, "between_forms": ["H", "D"], "atoms_that_move_A": [["O", 1.84]], "O_at_the_top": {"height_A": 0.03, "neighbours_A": {"Mo": [2.02, 2.02, 2.12, 2.15]}, "next_atom_beyond_those_A": 2.75, "Voronoi_volume_A3": 11.8, "Bader_charge_e": -1.24}, "top_over_its_two_ends_eV": {"r²SCAN": [0.59, 0.77]}, "top_over_the_lowest_form_eV": {"r²SCAN": 0.82}}, {"hop": 5, "between_forms": ["J", "K"], "atoms_that_move_A": [["O", 0.83]], "O_at_the_top": {"height_A": 1.08, "neighbours_A": {"Mo": [2.17, 2.19, 2.2, 2.21, 2.23, 2.49, 2.5, 2.52]}, "next_atom_beyond_those_A": 3.45, "Voronoi_volume_A3": 10.2, "Bader_charge_e": -1.25}, "top_over_its_two_ends_eV": {"r²SCAN": [0.14, 0.11]}, "top_over_the_lowest_form_eV": {"r²SCAN": 0.96}}, {"hop": 6, "between_forms": ["J", "D"], "atoms_that_move_A": [["O", 1.4]], "O_at_the_top": {"height_A": 1.41, "neighbours_A": {"Mo": [2.09, 2.09, 2.16, 2.16, 2.25]}, "next_atom_beyond_those_A": 2.68, "Voronoi_volume_A3": 10.7, "Bader_charge_e": -1.25}, "top_over_its_two_ends_eV": {"r²SCAN": [0.17, 0.94]}, "top_over_the_lowest_form_eV": {"r²SCAN": 0.99}}, {"hop": 7, "between_forms": ["L", "I"], "atoms_that_move_A": [["O", 2.25]], "O_at_the_top": {"height_A": 0.68, "neighbours_A": {"Mo": [1.97, 1.98, 1.98, 2.02]}, "next_atom_beyond_those_A": 2.84, "Voronoi_volume_A3": 11.6, "Bader_charge_e": -1.24}, "top_over_its_two_ends_eV": {"r²SCAN": [0.3, 0.7]}, "top_over_the_lowest_form_eV": {"r²SCAN": 1.26}}, {"hop": 8, "between_forms": ["L", "K"], "atoms_that_move_A": [["O", 1.49]], "O_at_the_top": {"height_A": 0.97, "neighbours_A": {"Mo": [1.96, 1.96, 2.08, 2.12]}, "next_atom_beyond_those_A": 2.71, "Voronoi_volume_A3": 10.8, "Bader_charge_e": -1.24}, "top_over_its_two_ends_eV": {"r²SCAN": [0.78, 0.89]}, "top_over_the_lowest_form_eV": {"r²SCAN": 1.74}}], "lowest_route_along_[001]": {"highest_hop": 4, "migration_barrier_eV": {"r²SCAN": 0.82, "PBEsol": 0.78, "RPBE": 0.73}}, "lowest_route_along_[1-20]": {"highest_hop": 8, "migration_barrier_eV": {"r²SCAN": 1.74, "PBEsol": 1.69, "RPBE": 1.59}}}], "result": {"in the perfect crystal": {"carried_in_r²SCAN_by": "O as an interstitial", "activation_energy_eV": {"r²SCAN": 0.02, "PBEsol": 0.07, "RPBE": 0.1}}, "along [001]": {"carried_in_r²SCAN_by": "O as an interstitial", "activation_energy_eV": {"r²SCAN": 0.82, "PBEsol": 0.78, "RPBE": 0.73}}, "along [1-20]": {"carried_in_r²SCAN_by": "O as an interstitial", "activation_energy_eV": {"r²SCAN": 1.74, "PBEsol": 1.69, "RPBE": 1.59}}, "segregation_energy_eV_negative_if_bound": {"r²SCAN": -2.64, "PBEsol": -2.56, "RPBE": -2.42}, "easiest_top_over_the_lowest_state_in_the_perfect_crystal_eV": {"r²SCAN": -1.82, "PBEsol": -1.77, "RPBE": -1.69}, "easiest_direction_less_the_perfect_crystal_eV": {"r²SCAN": 0.8, "PBEsol": 0.71, "RPBE": 0.63}, "agreement": "The methods agree on the sign. In r²SCAN, PBEsol and RPBE the activation energy is higher along the boundary. They span 0.17 eV, or 21% of the largest.", "with_the_segregation_energy_counted": {"about": "That difference plus the segregation energy is the change in the activation energy of the flux of O, while it's dilute and in equilibrium with the perfect crystal. A strongly bound one soon fills its sites, and then gains less.", "easiest_direction_less_the_perfect_crystal_eV": {"r²SCAN": -1.84, "PBEsol": -1.84, "RPBE": -1.79}, "agreement": "The methods agree on the sign. In r²SCAN, PBEsol and RPBE that flux has a lower activation energy along the boundary. They span 0.05 eV, or 3% of the largest."}, "log10_rates": {"about": "The common logarithm of (kT/h) exp(−E/kT), per second, with that activation energy as E. The prefactor is assumed, and entropies and correlation are left out, so it may be off by a few powers of ten.", "at_100_C": {"easiest direction": {"r²SCAN": 1.8, "PBEsol": 2.4, "RPBE": 3.0, "spread": 1.2}, "perfect crystal": {"r²SCAN": 12.6, "PBEsol": 11.9, "RPBE": 11.5, "spread": 1.1}}, "at_400_C": {"easiest direction": {"r²SCAN": 7.0, "PBEsol": 7.3, "RPBE": 7.7, "spread": 0.7}, "perfect crystal": {"r²SCAN": 13.0, "PBEsol": 12.6, "RPBE": 12.4, "spread": 0.6}}}}, "structures": {"of": "O as an interstitial, at the boundary, relaxed in r²SCAN", "cell_A": [[12.6031, 0.0, 0.0], [0.0, 7.0453, 0.0], [0.0, 0.0, 26.1918]], "boundary_at_z_A": 13.1, "symbols": "Mo Mo Mo Mo Mo Mo Mo Mo Mo Mo Mo Mo Mo Mo Mo Mo Mo Mo Mo Mo Mo Mo Mo Mo Mo Mo Mo Mo Mo Mo Mo Mo Mo Mo Mo Mo Mo Mo Mo Mo Mo Mo Mo Mo Mo Mo Mo Mo Mo Mo Mo Mo Mo Mo Mo Mo Mo Mo Mo Mo Mo Mo Mo Mo Mo Mo Mo Mo Mo Mo Mo Mo Mo Mo Mo Mo Mo Mo Mo Mo Mo Mo Mo Mo Mo Mo Mo Mo Mo Mo Mo Mo Mo Mo Mo Mo Mo Mo Mo Mo Mo Mo Mo Mo Mo Mo Mo Mo Mo Mo Mo Mo Mo Mo Mo Mo Mo Mo Mo Mo Mo Mo Mo Mo Mo Mo Mo Mo Mo Mo Mo Mo Mo Mo Mo Mo Mo Mo Mo Mo Mo Mo Mo Mo Mo Mo O", "lowest_form_A": [[9.45, 1.68, 0.0], [4.4, 1.76, 0.13], [6.96, 1.77, 0.29], [11.81, 4.15, 1.01], [2.4, 4.18, 1.03], [8.64, 4.18, 1.04], [5.54, 4.22, 1.05], [0.78, 6.44, 1.41], [10.29, 6.4, 1.43], [3.93, 6.38, 1.48], [7.13, 6.35, 1.51], [11.78, 6.35, 24.68], [2.38, 6.38, 24.72], [8.61, 6.4, 24.76], [5.52, 6.44, 24.79], [0.76, 4.22, 25.15], [10.26, 4.18, 25.15], [3.9, 4.18, 25.16], [7.09, 4.15, 25.18], [11.94, 1.77, 25.9], [1.9, 1.76, 26.06], [11.82, 1.42, 2.28], [2.43, 1.4, 2.36], [8.66, 1.39, 2.45], [5.53, 1.38, 2.48], [0.81, 3.52, 3.02], [10.24, 3.52, 3.04], [3.97, 3.53, 3.06], [7.09, 3.52, 3.08], [11.83, 5.66, 3.66], [2.38, 5.66, 3.69], [8.68, 5.65, 3.72], [5.53, 5.65, 3.73], [0.8, 0.69, 4.4], [10.26, 0.69, 4.42], [3.94, 0.69, 4.44], [7.1, 0.69, 4.45], [11.82, 2.83, 5.11], [2.37, 2.83, 5.13], [8.68, 2.83, 5.16], [5.52, 2.83, 5.18], [0.8, 4.94, 5.81], [10.25, 4.93, 5.81], [3.95, 4.94, 5.83], [7.1, 4.94, 5.85], [11.82, 7.04, 6.5], [2.37, 0.0, 6.52], [8.68, 7.04, 6.55], [5.52, -0.0, 6.56], [0.79, 2.1, 7.22], [10.25, 2.1, 7.24], [3.94, 2.11, 7.25], [7.1, 2.1, 7.26], [11.82, 4.21, 7.9], [2.37, 4.21, 7.91], [8.68, 4.21, 7.95], [5.52, 4.21, 7.95], [0.79, 6.35, 8.62], [10.24, 6.34, 8.64], [3.95, 6.34, 8.64], [7.1, 6.34, 8.67], [11.82, 1.39, 9.35], [2.37, 1.39, 9.36], [8.67, 1.35, 9.39], [5.52, 1.36, 9.4], [0.79, 3.52, 9.99], [10.25, 3.52, 10.02], [3.93, 3.52, 10.03], [7.09, 3.49, 9.99], [11.82, 5.66, 10.62], [2.37, 5.66, 10.62], [8.7, 5.58, 10.76], [5.49, 5.58, 10.76], [0.79, 0.7, 11.59], [10.24, 0.66, 11.6], [3.95, 0.66, 11.6], [7.09, 0.79, 11.58], [11.84, 2.85, 12.05], [2.34, 2.86, 12.05], [8.7, 2.85, 12.05], [5.48, 2.85, 12.05], [0.78, 5.28, 12.77], [10.9, 5.37, 13.07], [3.27, 5.38, 13.07], [8.46, 5.12, 13.49], [5.7, 5.13, 13.49], [0.78, 2.92, 14.11], [10.23, 2.86, 14.14], [3.94, 2.86, 14.14], [7.08, 2.79, 14.15], [11.85, 0.64, 14.51], [2.31, 0.64, 14.51], [8.71, 0.71, 14.64], [5.46, 0.71, 14.65], [0.78, 5.63, 15.37], [10.21, 5.65, 15.54], [3.95, 5.66, 15.55], [7.08, 5.69, 15.61], [11.8, 3.53, 16.14], [2.36, 3.53, 16.14], [8.64, 3.52, 16.2], [5.52, 3.52, 16.2], [0.78, 1.39, 16.77], [10.23, 1.4, 16.82], [3.93, 1.4, 16.83], [7.08, 1.41, 16.86], [11.82, 6.36, 17.52], [2.34, 6.36, 17.53], [8.66, 6.36, 17.58], [5.5, 6.36, 17.58], [0.78, 4.22, 18.22], [10.23, 4.22, 18.26], [3.93, 4.22, 18.27], [7.08, 4.22, 18.31], [11.8, 2.12, 18.92], [2.35, 2.12, 18.93], [8.65, 2.11, 18.97], [5.5, 2.11, 18.97], [0.78, 0.01, 19.61], [10.23, 7.05, 19.65], [3.92, 0.01, 19.66], [7.07, 7.05, 19.7], [11.81, 4.95, 20.34], [2.35, 4.95, 20.35], [8.65, 4.94, 20.39], [5.5, 4.94, 20.4], [0.77, 2.84, 21.0], [10.22, 2.84, 21.03], [3.92, 2.84, 21.06], [7.07, 2.84, 21.1], [11.8, 0.7, 21.73], [2.35, 0.7, 21.75], [8.64, 0.7, 21.78], [5.5, 0.7, 21.8], [0.78, 5.66, 22.45], [10.22, 5.66, 22.48], [3.92, 5.67, 22.5], [7.07, 5.67, 22.54], [11.81, 3.53, 23.11], [2.33, 3.54, 23.13], [8.66, 3.53, 23.16], [5.49, 3.53, 23.17], [0.77, 1.39, 23.71], [10.24, 1.4, 23.74], [3.87, 1.41, 23.82], [7.08, 1.42, 23.92], [7.09, -1.15, 12.14]], "top_of_the_easiest_route_A": [[9.45, 1.68, 0.0], [4.4, 1.76, 0.13], [6.96, 1.77, 0.29], [11.81, 4.15, 1.01], [2.4, 4.18, 1.03], [8.64, 4.18, 1.04], [5.54, 4.22, 1.05], [0.78, 6.44, 1.41], [10.29, 6.4, 1.43], [3.93, 6.38, 1.48], [7.13, 6.35, 1.51], [11.78, 6.35, 24.68], [2.38, 6.38, 24.72], [8.61, 6.4, 24.76], [5.52, 6.44, 24.79], [0.76, 4.22, 25.15], [10.26, 4.18, 25.15], [3.9, 4.18, 25.16], [7.09, 4.15, 25.18], [11.94, 1.77, 25.9], [1.9, 1.76, 26.06], [11.82, 1.43, 2.28], [2.42, 1.42, 2.37], [8.66, 1.4, 2.44], [5.53, 1.39, 2.48], [0.81, 3.54, 3.04], [10.24, 3.54, 3.04], [3.97, 3.54, 3.07], [7.09, 3.53, 3.08], [11.83, 5.68, 3.66], [2.37, 5.68, 3.7], [8.68, 5.66, 3.71], [5.52, 5.67, 3.73], [0.8, 0.71, 4.41], [10.26, 0.7, 4.42], [3.93, 0.71, 4.44], [7.1, 0.7, 4.45], [11.83, 2.85, 5.11], [2.36, 2.85, 5.14], [8.68, 2.85, 5.15], [5.51, 2.85, 5.17], [0.79, 4.96, 5.82], [10.26, 4.95, 5.81], [3.93, 4.96, 5.84], [7.09, 4.96, 5.84], [11.83, 7.07, 6.52], [2.36, 0.02, 6.55], [8.68, 7.06, 6.53], [5.5, 0.02, 6.55], [0.79, 2.14, 7.24], [10.25, 2.13, 7.23], [3.93, 2.13, 7.26], [7.09, 2.12, 7.24], [11.82, 4.24, 7.92], [2.36, 4.25, 7.96], [8.67, 4.23, 7.9], [5.51, 4.24, 7.93], [0.78, 6.38, 8.66], [10.24, 6.38, 8.62], [3.92, 6.37, 8.66], [7.08, 6.38, 8.63], [11.81, 1.42, 9.35], [2.35, 1.41, 9.38], [8.66, 1.42, 9.36], [5.5, 1.42, 9.37], [0.78, 3.57, 10.02], [10.22, 3.54, 10.01], [3.95, 3.56, 10.04], [7.1, 3.54, 10.01], [11.74, 5.66, 10.69], [2.41, 5.65, 10.79], [8.66, 5.68, 10.6], [5.54, 5.68, 10.65], [0.78, 0.76, 11.54], [10.25, 0.71, 11.61], [3.97, 0.68, 11.56], [7.1, 0.72, 11.6], [11.78, 2.91, 12.05], [2.41, 2.87, 12.03], [8.65, 2.88, 12.06], [5.56, 2.88, 12.06], [-0.37, 5.27, 13.22], [9.74, 5.37, 12.97], [2.3, 4.97, 13.57], [7.2, 5.3, 12.8], [4.74, 5.34, 13.09], [0.79, 2.83, 14.15], [10.28, 2.9, 14.13], [3.95, 2.74, 14.16], [7.08, 2.9, 14.13], [11.74, 0.7, 14.64], [2.35, 0.7, 14.59], [8.63, 0.61, 14.51], [5.56, 0.62, 14.53], [0.77, 5.63, 15.64], [10.29, 5.64, 15.48], [3.93, 5.62, 15.57], [7.08, 5.61, 15.39], [11.83, 3.51, 16.18], [2.37, 3.47, 16.2], [8.67, 3.51, 16.14], [5.51, 3.49, 16.16], [0.8, 1.38, 16.82], [10.25, 1.38, 16.79], [3.96, 1.36, 16.85], [7.1, 1.36, 16.79], [11.8, 6.35, 17.56], [2.38, 6.34, 17.57], [8.66, 6.34, 17.52], [5.54, 6.33, 17.54], [0.79, 4.2, 18.28], [10.23, 4.21, 18.25], [3.95, 4.2, 18.28], [7.09, 4.2, 18.24], [11.81, 2.1, 18.94], [2.37, 2.09, 18.96], [8.65, 2.1, 18.93], [5.52, 2.09, 18.95], [0.79, -0.01, 19.66], [10.22, 7.04, 19.64], [3.96, -0.01, 19.68], [7.09, 7.03, 19.65], [11.8, 4.93, 20.36], [2.37, 4.93, 20.37], [8.65, 4.93, 20.36], [5.52, 4.92, 20.38], [0.78, 2.83, 21.03], [10.22, 2.83, 21.03], [3.94, 2.82, 21.06], [7.08, 2.82, 21.06], [11.8, 0.69, 21.74], [2.37, 0.68, 21.76], [8.64, 0.69, 21.77], [5.51, 0.69, 21.78], [0.78, 5.65, 22.47], [10.22, 5.65, 22.47], [3.94, 5.66, 22.5], [7.08, 5.66, 22.52], [11.81, 3.52, 23.11], [2.34, 3.53, 23.14], [8.67, 3.53, 23.14], [5.5, 3.52, 23.16], [0.77, 1.38, 23.72], [10.24, 1.39, 23.74], [3.88, 1.4, 23.83], [7.09, 1.42, 23.91], [1.24, -0.41, 13.12]]}, "notes_on_the_results": {"doubts": ["For O as an interstitial, in the perfect crystal: its path is nearly flat, and in r²SCAN, PBEsol and RPBE the point that the search took for its top lies under its lowest form, so the energies count from that point, and the barrier is the size of their difference."]}, "run_times": ["search for forms and paths on the learned potential PET-MAD, 13 runs (128 to 147 atoms): 2 to 2,527 s each on 8 vCPUs (AMD EPYC, Intel Xeon).", "search for forms and paths on the learned potential PET-MAD (147 atoms): 3,685 s on 16 vCPUs (Intel Xeon).", "r²SCAN relaxations of forms, paths and saddles in the DFT code, 44 runs (146 to 147 atoms): 261 to 4,124 s each on 16 vCPUs (AMD EPYC, Intel Xeon, Intel Xeon 6975P-C).", "r²SCAN single point, with a search for lower electronic states, in the DFT code, 3 runs (128 to 146 atoms): 411 to 1,250 s each on 16 vCPUs (Intel Xeon).", "PBEsol stresses of the perfect crystal, for its lattice, in the DFT code (1 atoms): 5 s on 16 vCPUs (AMD EPYC).", "PBEsol single point, with a search for lower electronic states, in the DFT code, 7 runs (129 to 147 atoms): 29 to 43 s each on one H100.", "RPBE stresses of the perfect crystal, for its lattice, in the DFT code (1 atoms): 4 s on 16 vCPUs (AMD EPYC).", "RPBE single point, with a search for lower electronic states, in the DFT code, 6 runs (129 to 147 atoms): 20 to 35 s each on one H100.", "r²SCAN single point, with a search for lower electronic states, in the DFT code, 23 runs (128 to 147 atoms): 33 to 79 s each on one H100.", "r²SCAN single point, with a search for lower electronic states, in the DFT code (146 atoms): 46 s on one H200.", "PBEsol single point, with a search for lower electronic states, in the DFT code (146 atoms): 27 s on one H200.", "RPBE single point, with a search for lower electronic states, in the DFT code (146 atoms): 24 s on one H200.", "r²SCAN relaxations of forms, paths and saddles in the DFT code, 4 runs (128 to 129 atoms): 801 to 2,592 s each on 8 vCPUs (AMD EPYC 9755, Intel Xeon).", "PBEsol single point, with a search for lower electronic states, in the DFT code, 2 runs (128 atoms): 219 to 408 s each on 16 vCPUs (AMD EPYC, Intel Xeon).", "RPBE single point, with a search for lower electronic states, in the DFT code, 3 runs (128 to 129 atoms): 174 to 499 s each on 16 vCPUs (AMD EPYC, Intel Xeon)."]}